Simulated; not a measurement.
{"series": "Pd2Al3 (D513) with any excess held in solution", "what_changes": "the composition", "about": "These values are gathered from the members' own records, and the series may have further members that aren't given here. A pair of members is compared in the methods that have both. The methods disagree on it if two put it in opposite orders, each by more than any stated margin, and it's otherwise too close to tell if one is within that margin. Signs are counted likewise. A percentage is null where the mean size is within the margin. Agreement between methods doesn't show that they're right.", "quantities": [{"quantity": "the activation energy for carrying Al through the bulk, in the direction where it's least, in eV", "methods_and_checks": ["Plane-wave DFT, on the structures of each member's meta-GGA, which began from a learned potential's search. PBEsol and RPBE are single points. An activation energy is the slope of the net transport's Arrhenius plot at 300 °C, with dilute defects in equilibrium, and includes their formation. In a compound a tracer's can be lower. This method missed its lab check. The main method differed from the measured values of 12 energies of vacancies' formation and migration by 12% on average; 5 elements' activation energies of self-diffusion by 3% on average; 5 elements' diffusion coefficients at high temperatures by a factor of 6.9 on average (all too low); 7 tracers' activation energies in compounds by 27% on average (5 too high); and 4 tracers' diffusion coefficients in compounds by a factor of 110 on average (all too low). Those are in Al, Co, Cu, Mo, MoSi2, Ni2Si, Ni3Al, NiAl, TiAl and W, and we found no firm value for Ru, Rh or Ir. Only the compounds' tracers were outside our limits. Compounds were taken as exactly stoichiometric, though a slight excess of one element can move their energies by more than these misses."], "members": [{"member": "0.2 at.% more Pd", "r²SCAN": 1.6, "PBEsol": 1.23, "RPBE": 1.28}, {"member": "stoichiometric", "r²SCAN": 1.2, "PBEsol": 0.92, "RPBE": 0.95}, {"member": "0.2 at.% more Al", "r²SCAN": 0.96, "PBEsol": 0.67, "RPBE": 0.75}], "agreement": {"margin": 0.05, "all methods": {"on_each_member's_sign": {"agree": 3, "disagree": 0}, "on_each_pair's_order": {"agree": 3, "disagree": 0}}, "PBEsol against r²SCAN": {"on_each_member's_sign": {"agree": 3, "disagree": 0}, "on_each_pair's_order": {"agree": 3, "disagree": 0}, "mean_difference": -0.313, "mean_absolute_difference_as_percent_of_the_mean_size": 25.0, "mean_absolute_difference_in_changes_between_members_as_percent_of_their_mean_size": 14.1}, "RPBE against r²SCAN": {"on_each_member's_sign": {"agree": 3, "disagree": 0}, "on_each_pair's_order": {"agree": 3, "disagree": 0}, "mean_difference": -0.26, "mean_absolute_difference_as_percent_of_the_mean_size": 20.7, "mean_absolute_difference_in_changes_between_members_as_percent_of_their_mean_size": 17.2}}}, {"quantity": "the activation energy for carrying Pd through the bulk, in the direction where it's least, in eV", "methods_and_checks": ["Plane-wave DFT, on the structures of each member's meta-GGA, which began from a learned potential's search. PBEsol and RPBE are single points. An activation energy is the slope of the net transport's Arrhenius plot at 300 °C, with dilute defects in equilibrium, and includes their formation. In a compound a tracer's can be lower. This method missed its lab check. The main method differed from the measured values of 12 energies of vacancies' formation and migration by 12% on average; 5 elements' activation energies of self-diffusion by 3% on average; 5 elements' diffusion coefficients at high temperatures by a factor of 6.9 on average (all too low); 7 tracers' activation energies in compounds by 27% on average (5 too high); and 4 tracers' diffusion coefficients in compounds by a factor of 110 on average (all too low). Those are in Al, Co, Cu, Mo, MoSi2, Ni2Si, Ni3Al, NiAl, TiAl and W, and we found no firm value for Ru, Rh or Ir. Only the compounds' tracers were outside our limits. Compounds were taken as exactly stoichiometric, though a slight excess of one element can move their energies by more than these misses."], "members": [{"member": "0.2 at.% more Pd", "r²SCAN": 2.2, "PBEsol": 2.1, "RPBE": 1.87}, {"member": "stoichiometric", "r²SCAN": 2.8, "PBEsol": 2.56, "RPBE": 2.37}, {"member": "0.2 at.% more Al", "r²SCAN": 2.99, "PBEsol": 2.91, "RPBE": 2.64}], "agreement": {"margin": 0.05, "all methods": {"on_each_member's_sign": {"agree": 3, "disagree": 0}, "on_each_pair's_order": {"agree": 3, "disagree": 0}}, "PBEsol against r²SCAN": {"on_each_member's_sign": {"agree": 3, "disagree": 0}, "on_each_pair's_order": {"agree": 3, "disagree": 0}, "mean_difference": -0.14, "mean_absolute_difference_as_percent_of_the_mean_size": 5.3, "mean_absolute_difference_in_changes_between_members_as_percent_of_their_mean_size": 20.3}, "RPBE against r²SCAN": {"on_each_member's_sign": {"agree": 3, "disagree": 0}, "on_each_pair's_order": {"agree": 3, "disagree": 0}, "mean_difference": -0.37, "mean_absolute_difference_as_percent_of_the_mean_size": 13.9, "mean_absolute_difference_in_changes_between_members_as_percent_of_their_mean_size": 12.7}}}, {"quantity": "the activation energy for carrying whole formula units through the bulk, in the direction where it's least, in eV", "methods_and_checks": ["Plane-wave DFT, on the structures of each member's meta-GGA, which began from a learned potential's search. PBEsol and RPBE are single points. An activation energy is the slope of the net transport's Arrhenius plot at 300 °C, with dilute defects in equilibrium, and includes their formation. In a compound a tracer's can be lower. This method missed its lab check. The main method differed from the measured values of 12 energies of vacancies' formation and migration by 12% on average; 5 elements' activation energies of self-diffusion by 3% on average; 5 elements' diffusion coefficients at high temperatures by a factor of 6.9 on average (all too low); 7 tracers' activation energies in compounds by 27% on average (5 too high); and 4 tracers' diffusion coefficients in compounds by a factor of 110 on average (all too low). Those are in Al, Co, Cu, Mo, MoSi2, Ni2Si, Ni3Al, NiAl, TiAl and W, and we found no firm value for Ru, Rh or Ir. Only the compounds' tracers were outside our limits. Compounds were taken as exactly stoichiometric, though a slight excess of one element can move their energies by more than these misses."], "members": [{"member": "0.2 at.% more Pd", "r²SCAN": 2.2, "PBEsol": 2.1, "RPBE": 1.87}, {"member": "stoichiometric", "r²SCAN": 2.8, "PBEsol": 2.56, "RPBE": 2.37}, {"member": "0.2 at.% more Al", "r²SCAN": 2.99, "PBEsol": 2.91, "RPBE": 2.64}], "agreement": {"margin": 0.05, "all methods": {"on_each_member's_sign": {"agree": 3, "disagree": 0}, "on_each_pair's_order": {"agree": 3, "disagree": 0}}, "PBEsol against r²SCAN": {"on_each_member's_sign": {"agree": 3, "disagree": 0}, "on_each_pair's_order": {"agree": 3, "disagree": 0}, "mean_difference": -0.14, "mean_absolute_difference_as_percent_of_the_mean_size": 5.3, "mean_absolute_difference_in_changes_between_members_as_percent_of_their_mean_size": 20.3}, "RPBE against r²SCAN": {"on_each_member's_sign": {"agree": 3, "disagree": 0}, "on_each_pair's_order": {"agree": 3, "disagree": 0}, "mean_difference": -0.37, "mean_absolute_difference_as_percent_of_the_mean_size": 13.9, "mean_absolute_difference_in_changes_between_members_as_percent_of_their_mean_size": 12.7}}}]}